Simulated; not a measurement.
{"title": "Pt dissolved in ordered Ti₂CN", "series": ["Guests in ordered Ti₂CN, between the sites", "Guests in ordered Ti₂CN, on the C site", "Guests in ordered Ti₂CN, on the N site", "Guests in ordered Ti₂CN, on the Ti site", "Pt in conducting nitrides, between the sites", "Pt in conducting nitrides, on a metal's site", "Pt in conducting nitrides, on a non-metal's site"], "method": "Plane-wave PAW DFT in our DFT code, in a neutral periodic cell of the ideal crystal, of fixed size, at 0 K, with no zero-point energy or spin–orbit coupling. The learned potential PET-OMat-S 1.0 proposed starting structures, and gives none of the values. r²SCAN relaxed them with quicker settings: a 2×2×2 k-mesh, a smearing of 0.2 eV, coarser grids, larger cores for a host's late metals, and plane waves that fade out around 390 eV. r²SCAN's energies are single points at those structures, on a 6×6×6 mesh (interpolated from a coarser one) with that cutoff at 570 eV and a search for lower electronic and magnetic states, and are extrapolated from a smearing of 0.1 eV to none. PBEsol, RPBE and optB86b-vdW gave single points on the coarse mesh, with spin only where r²SCAN has moments and with those structures stretched to each one's own lattice, and take r²SCAN's correction for the mesh.", "definitions": "A solution energy is that of putting one guest atom in the crystal, and is positive where that costs energy. The guest comes from face-centred cubic Pt. A removed host atom joins its own pure element (hexagonal close-packed Ti; diamond; N₂ gas), so energies for different sites aren't for one equilibrium. A relaxation volume is by how much the defect would swell the crystal at a fixed shape (which the bulk modulus also assumes), from the cell's pressure. The strain energy is roughly what that swelling would take off the solution energy, and hasn't been taken off.", "known_errors": "These solution energies haven't been checked against measurements. In tests, a final mesh 1.6 times as dense moved 9 solution energies by 0.03 eV on average (0.9% of their size, and 0.06 eV at most). Cells of twice the size moved 15 solution energies by 0.05 eV on average (1.4% of their size, and 0.19 eV at most). VASP in our DFT code's place moved 9 solution energies by 0.01 eV on average (0.3% of their size, and 0.03 eV at most).", "host": {"name": "ordered Ti₂CN", "structure": "rock salt with C and N in the γ-LiFeO₂ order, as a model of the random alloy", "space_group": "I4_1/amd (141)", "r²SCAN lattice constants, Å": [4.272, 4.272, 8.582], "r²SCAN bulk modulus, GPa": 280, "supercell": "128 sites, at least 12.08 Å from their images", "formation energy, eV per atom": {"r²SCAN": -1.54, "PBEsol": -1.47, "RPBE": -1.24, "optB86b-vdW": -1.49}, "r²SCAN mean Bader charges, e": {"Ti": 1.83, "C": -1.9, "N": -1.76}}, "sites": {"on the Ti site": {"solution energy, eV": {"against pure Ti": {"r²SCAN": 6.68, "PBEsol": 6.47, "RPBE": 6.27, "optB86b-vdW": 6.5}}, "agreement": "r²SCAN, PBEsol, RPBE and optB86b-vdW put it from 6.27 to 6.68 eV, a spread of 6% of r²SCAN's value.", "in r²SCAN": {"guest's nearest atoms' distances, Å": {"C": [2.1, 2.15, 2.15], "N": [2.15, 2.15, 2.27]}, "guest's Bader charge, e": 0.68, "guest's Bader volume, Å³": 13.4, "guest's moment, μB": 0.0, "relaxation volume, Å³": 2.7, "those distances in the perfect crystal, Å": {"C": [2.12, 2.14, 2.14], "N": [2.14, 2.14, 2.17]}, "guest's distance from the site, Å": 0.07, "largest move of a host atom, Å": 0.07, "strain energy of the fixed cell, eV": 0.0, "atoms around the guest (x y z from it, Å)": "C 0.00 0.00 2.10; C 0.00 2.15 -0.09; C 0.00 -2.15 -0.09; N -2.15 0.00 -0.09; N 2.15 0.00 -0.09; N 0.00 0.00 -2.27; Ti 0.00 2.15 2.03; Ti 0.00 -2.15 2.03; Ti -2.16 0.00 2.10; Ti 2.16 0.00 2.10; Ti -2.16 -2.14 -0.12; Ti -2.16 2.14 -0.12; Ti 2.16 -2.14 -0.12; Ti 2.16 2.14 -0.12; Ti 0.00 2.14 -2.23; Ti 0.00 -2.14 -2.23; Ti -2.14 0.00 -2.27; Ti 2.14 0.00 -2.27"}}, "on the C site": {"solution energy, eV": {"against pure C": {"r²SCAN": 5.04, "PBEsol": 4.91, "RPBE": 4.68, "optB86b-vdW": 4.84}}, "agreement": "r²SCAN, PBEsol, RPBE and optB86b-vdW put it from 4.68 to 5.04 eV, a spread of 7% of r²SCAN's value.", "in r²SCAN": {"guest's nearest atoms' distances, Å": {"Ti": [2.36, 2.36, 2.37, 2.37, 2.4, 2.4], "C": [3.04, 3.04, 3.05, 3.05], "N": [3.05, 3.05, 3.05, 3.05, 3.05, 3.05, 3.06, 3.06]}, "guest's Bader charge, e": -1.22, "guest's Bader volume, Å³": 18.6, "guest's moment, μB": 0.0, "relaxation volume, Å³": 15.4, "those distances in the perfect crystal, Å": {"Ti": [2.12, 2.12, 2.14, 2.14, 2.14, 2.14]}, "guest's distance from the site, Å": 0.0, "largest move of a host atom, Å": 0.28, "strain energy of the fixed cell, eV": 0.17, "atoms around the guest (x y z from it, Å)": "Ti 0.00 -2.36 0.01; Ti 0.00 2.36 0.01; Ti 2.37 0.00 -0.01; Ti -2.37 0.00 -0.01; Ti 0.00 0.00 -2.40; Ti 0.00 0.00 2.40; C 0.00 -2.15 2.15; C 0.00 2.15 2.15; C -2.15 0.00 -2.16; C 2.15 0.00 -2.16; N -2.16 -2.16 0.00; N -2.16 2.16 0.00; N 2.16 -2.16 0.00; N 2.16 2.16 0.00; N 0.00 -2.15 -2.17; N 0.00 2.15 -2.17; N -2.15 0.00 2.17; N 2.15 0.00 2.17"}}, "on the N site": {"solution energy, eV": {"against pure N": {"r²SCAN": 6.74, "PBEsol": 6.9, "RPBE": 5.83, "optB86b-vdW": 6.73}}, "agreement": "r²SCAN, PBEsol, RPBE and optB86b-vdW put it from 5.83 to 6.90 eV, a spread of 16% of r²SCAN's value.", "in r²SCAN": {"guest's nearest atoms' distances, Å": {"Ti": [2.38, 2.38, 2.39, 2.39, 2.4, 2.4], "C": [3.04, 3.04, 3.04, 3.04, 3.05, 3.05, 3.06, 3.06], "N": [3.06, 3.06, 3.07, 3.07]}, "guest's Bader charge, e": -1.19, "guest's Bader volume, Å³": 18.5, "guest's moment, μB": 0.0, "relaxation volume, Å³": 17.3, "those distances in the perfect crystal, Å": {"Ti": [2.14, 2.14, 2.14, 2.14, 2.17, 2.17]}, "guest's distance from the site, Å": 0.0, "largest move of a host atom, Å": 0.26, "strain energy of the fixed cell, eV": 0.21, "atoms around the guest (x y z from it, Å)": "Ti 0.00 0.00 2.38; Ti 0.00 0.00 -2.38; Ti 0.00 2.39 0.00; Ti 0.00 -2.39 0.00; Ti 2.40 0.00 0.01; Ti -2.40 0.00 0.01; C 2.15 2.15 0.00; C -2.15 2.15 0.00; C 2.15 -2.15 0.00; C -2.15 -2.15 0.00; C 0.00 2.15 -2.16; C 0.00 -2.16 -2.16; C 2.16 0.00 2.16; C -2.16 0.00 2.16; N 0.00 2.15 2.18; N 0.00 -2.16 2.18; N -2.16 0.00 -2.18; N 2.16 0.00 -2.18"}}, "added, as an interstitial": {"solution energy, eV": {"r²SCAN": 9.2, "PBEsol": 9.22, "RPBE": 8.56, "optB86b-vdW": 9.02}, "agreement": "r²SCAN, PBEsol, RPBE and optB86b-vdW put it from 8.56 to 9.22 eV, a spread of 7% of r²SCAN's value.", "in r²SCAN": {"form": "The guest is on a site of N, 0.18 Å from its centre. Empty or shared site: C (2.8 Å from the guest). An atom of N (3.0 Å from the guest) stands on a site of C. An atom of C (2.1 Å from the guest) lies off the sites, 1.3 Å from an atom of C. An atom of C (3.2 Å from the guest) lies off the sites, 1.3 Å from an atom of C.", "guest's nearest atoms' distances, Å": {"C": [2.15], "Ti": [2.38, 2.38, 2.39, 2.46, 2.46, 2.47]}, "guest's Bader charge, e": -1.06, "guest's Bader volume, Å³": 18.0, "guest's moment, μB": 0.0, "relaxation volume, Å³": 26.1, "atoms around the guest (x y z from it, Å)": "C -1.76 -0.02 1.24; Ti 0.20 0.00 2.37; Ti 0.15 -2.37 -0.17; Ti 0.16 2.38 -0.17; Ti -2.40 0.01 -0.52; Ti 0.16 0.00 -2.46; Ti 2.47 0.00 -0.12; C -2.03 2.18 -0.20; N 0.14 2.15 2.08; N 0.14 -2.15 2.08; N -2.04 -2.22 -0.21; C 2.29 0.00 2.05; C 2.28 -2.16 -0.12; C 2.29 2.15 -0.11; C 0.14 -2.16 -2.29; C 0.14 2.16 -2.29; N -2.00 -0.01 -2.44; C -1.95 0.01 2.52; N 2.29 0.00 -2.28", "strain energy of the fixed cell, eV": 0.48}}}, "run_times": ["r²SCAN relaxation of the perfect supercell, in our DFT code (128 atoms): 63 s on 16 vCPUs (AMD EPYC).", "r²SCAN single points at the full cutoff, on the fine mesh with a search for lower electronic states, and on the coarse mesh, in our DFT code, 8 runs (128 to 129 atoms): 42 to 69 s each on one H100.", "single points in PBEsol, RPBE, optB86b-vdW, in our DFT code, 5 runs (128 to 129 atoms): 10 to 36 s each on one H100.", "relaxations of a reference crystal or molecule in each functional, in our DFT code, 10 runs (1 to 8 atoms): 7 to 167 s each on 8 vCPUs (AMD EPYC).", "a search for single sites' forms with the learned potential PET-OMat-S 1.0, which only proposes structures, 3 runs (128 atoms): 65 to 90 s each on 4 vCPUs (AMD EPYC).", "r²SCAN relaxations of one site, in our DFT code, 3 runs (128 atoms): 96 to 172 s each on 8 vCPUs (AMD EPYC).", "a search for forms and paths with the learned potential PET-OMat-S 1.0, which only proposes structures, 2 runs (129 atoms): 2,428 to 2,698 s each on 8 vCPUs (AMD EPYC, Intel Xeon).", "a stretch of the search for the lowest path, which is many r²SCAN relaxations and elastic bands, in our DFT code (129 atoms): 817 s on one H100."]}